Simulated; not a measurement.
{"material": "Pm-3m FeNi₃(111) on R-3 NiTiO₃(0001)", "family": "metals on semiconductors and insulators", "design": {"substrate": "NiTiO3", "film": "FeNi3", "fit": 1}, "method": "One abrupt interface between two stoichiometric slabs in vacuum, at 0 K, with the film strained to the substrate. Indices are on the axes of each space group's standard setting. Each crystal was relaxed beforehand in r²SCAN+rVV10 in VASP. The learned potential PET-MAD ranked its faces and endings, and with D3 chose the arrangement, and but for magnetic metals and some other magnets set the film's thinning and inner displacements and each slab's far face, which DFT holds as they are. r²SCAN+rVV10 in our DFT code (PAW, 480 eV, dipole correction) relaxed up to 6 Å on each side of the interface, and the same atoms of each slab alone, for up to three pairs of endings. The values are those of the pair with the highest work of separation less the cost of its two cuts, which is the potential's less what the bare slabs gain in DFT. Band edges are those of the unstrained bulk crystals in HSE06, plus any spin–orbit shift from r²SCAN in VASP, lined up by the atoms' potentials in each slab's middle, and followed to the interface along any field there.", "check_against_measurements": {"summary": "The barriers were compared with published measurements on 249 pairs, whatever face was measured and with a pair's two barriers related by its measured gap, and were 0.45 eV off for electrons and 0.53 for holes (root mean square), with the largest misses on wide gaps. Their differences between two substrates under one metal beat predicting none, though for electrons only narrowly without the gaps of over 5 eV, but those between two metals on one substrate didn't: they were 0.44 eV off against 0.38, though 70% of those measured at 0.2 eV or more had the right sign. The works were compared with those of 62 pairs, mostly from liquid drops on ceramics or glass and then raised by 28% (the median by which the solid metals' calculated surface energies exceed their liquids' measured surface tensions), and were 0.76 J/m² too high on average, most of all on nitrides, SiC and diamond, and their differences were worse than predicting none (1.04 against 0.54 J/m²). The dipole is unchecked. Where two metals' barriers were calculated to differ by 0.65 eV or more, the measured difference was typically a third of that, so a ranking of metals is the calculation's, and may not hold in real contacts. The 25 electron barriers that were calculated at 0.6 eV or less, with 1.5 eV or more for holes, were 0.5 eV too low on average. About a fifth of the library was added after this comparison: most of its magnets, ordered alloys and semimetals, every crystal of over 24 atoms, and those with Pr, Nd or a noble gas. Eleven electron barriers with those metals, seven of them Cr's, were then 0.77 eV off, or 0.43 without Cr on BN, which was 2.2 eV too low. Three more were stopped unfinished.", "properties": {"electron barrier": {"bar": "missed, with an error in a change of substrate of 0.63 eV, against a bar of 0.40 and 1.31 for predicting no change", "least_change_taken_as_resolved": "0.65 eV"}, "hole barrier": {"bar": "missed, with an error in a change of substrate of 0.80 eV, against a bar of 0.40 and 1.71 for predicting no change", "least_change_taken_as_resolved": "0.8 eV"}}, "failed": {"a barrier's change between two metals on one substrate": "an error of 0.44 eV, against a bar of 0.40 and 0.38 for predicting no change", "work of separation": "an error in a change of 1.04 J/m², against a bar of 0.45 and 0.54 for predicting no change"}}, "known_limit": "Against measurements of liquid metals on crystals with a gap, this method's works of separation did worse than predicting no change. They are those of ideal, clean faces, and can be many times the measured ones, above all on diamond, SiC and nitrides. Our DFT code often warns that a k-mesh, which is shifted off Γ, lacks the crystal's symmetry. For 107 bulk crystals with that warning, the HSE06 gaps were within 0.1 eV of VASP's. Its effect on the slabs is untested.", "warnings": ["HSE06 can miss a magnet's gap by over 1 eV. It makes those of iron(III)'s and chromium(III)'s oxides too wide, and those of manganese(II)'s compounds too narrow.", "Only one relative direction of the two magnets' spins was tried.", "Nothing tests how far the two crystals would react in time, or whether this interface could be grown. Other faces, endings or oxygen contents can give very different values."], "caution": "Some of these results are doubtful; see the notes after them.", "substrate": {"formula": "NiTiO3", "space_group": "R-3", "lattice_lengths_A": [5.018, 5.018, 13.658], "face": "(0001)", "cells_in_the_ending": 1, "outer_planes_before_relaxing": "Ni, O₃ at 0.9 Å, Ti at 1.7 Å, Ti at 2.4 Å", "on_the_relaxed_bare_face": "each element's outermost atom lies at a depth of 0.0 Å for Ni, 0.5 Å for O and 1.3 Å for Ti", "hse06_gap_eV": 4.17, "r2scan_rvv10_gap_without_spin_orbit_coupling_eV": 2.34, "spin_orbit_coupling_included": false, "bare_ionisation_energy_eV": 6.54, "bare_electron_affinity_eV": 2.37}, "film": {"formula": "FeNi3", "space_group": "Pm-3m", "lattice_lengths_A": [3.505, 3.505, 3.505], "face": "(111)", "cells_in_the_ending": 1, "outer_planes_before_relaxing": "FeNi₃, FeNi₃ at 2.0 Å", "on_the_relaxed_bare_face": "each element's outermost atom lies at a depth of 0.0 Å for Fe and 0.0 Å for Ni", "note": "The lattice lengths are the unstrained crystal's, and the bare levels the strained film's.", "bare_work_function_eV": 5.1}, "fit": "1 cell of FeNi₃(111) on 1 of NiTiO₃(0001), with [1-10] along [2-1-10], in 21.8 Å² and 64 atoms; the film is strained by +1.2% and +1.2% in the plane and −1.4% along its normal", "values": {"electron_barrier_eV": 1.17, "hole_barrier_eV": 3.0, "work_of_separation_J_per_m2": 1.6, "shortest_distance_across_A": 2.08, "interface_dipole_eV": 1.56}, "standard_errors": {}, "definitions": {"electron_barrier_eV": "The substrate's conduction edge less the Fermi level.", "hole_barrier_eV": "The Fermi level less the substrate's valence edge.", "work_of_separation_J_per_m2": "The energy to part the interface into two relaxed slabs, with the film still strained.", "shortest_distance_across_A": "The shortest distance between an atom of the substrate and one of the film.", "interface_dipole_eV": "How far joining raises the film's levels against the substrate's, from where a common vacuum level puts them."}, "search": ["the learned potential PET-MAD, with D3's dispersion, relaxed 32 placings, and has a work of separation of 1.06 J/m² for this one", "NiTiO₃ ends, before relaxing and in one cell of its face, in Ni, O₃ at 0.9 Å, Ti at 1.7 Å, Ti at 2.4 Å", "FeNi₃ ends, before relaxing and in one cell of its face, in FeNi₃, FeNi₃ at 2.0 Å", "the potential has no spin, and was given Mg in place of Ni and Cr in place of Fe", "in the search, ferromagnetic FeNi₃ kept its bulk's structure throughout"], "other_endings": [], "bonding": "shortest distance across 2.08 Å (Fe–O, the film's atom first); contacts within 1.17 times their covalent radii and 0.7 Å of both atoms' shortest: Fe–O 4.6 per nm² at 2.08 Å, Ni–Ni 9.2 per nm² at 2.29–2.83 Å, Fe–Ni 4.6 per nm² at 2.73 Å", "magnetism": ["bulk NiTiO₃ is antiferromagnetic, with 1.6 µB on Ni, which came lowest from 8 collinear starts in VASP's r²SCAN before it was relaxed, by 3 meV for each magnetic atom; longer and non-collinear orders weren't tried, and the real crystal's may differ", "in our DFT code's spheres, which differ from VASP's, its magnetic atoms nearest the interface have 1.2 µB on Ni, against 1.5 µB on Ni at the bare face; inside the slab they have 1.6 µB on Ni", "NiTiO₃'s cells are counted as magnetic ones, and its slab's moments needn't cancel", "with spins started as in the bulk, the joined cell has 31.8 µB, and its parts 31.8"], "moments_of_the_structures_atoms_bohr_magnetons": [1.53, 0.07, 0.07, 0.07, 0.01, -0.04, -0.07, -0.07, -0.07, -1.63, -1.63, -0.07, -0.07, -0.07, -0.04, 0.04, 0.07, 0.07, 0.07, 1.62, 1.61, 0.07, 0.07, 0.07, 0.05, -0.04, -0.07, -0.07, -0.07, -1.62, -1.61, -0.06, -0.07, -0.07, -0.03, 0.01, 0.08, 0.02, 0.04, 1.22, 3.24, 0.84, 0.83, 0.83, 3.19, 0.83, 0.83, 0.83, 3.18, 0.82, 0.81, 0.81, 3.2, 0.81, 0.81, 0.81, 3.16, 0.85, 0.84, 0.83, 3.21, 0.85, 0.87, 0.89], "structure": {"cell_A": [[5.018, 0.0, 0.0], [2.509, 4.346, 0.0], [0.0, 0.0, 43.2]], "symbols": "Ni O O O Ti Ti O O O Ni Ni O O O Ti Ti O O O Ni Ni O O O Ti Ti O O O Ni Ni O O O Ti Ti O O O Ni Fe Ni Ni Ni Fe Ni Ni Ni Fe Ni Ni Ni Fe Ni Ni Ni Fe Ni Ni Ni Fe Ni Ni Ni", "substrate_atoms": 40, "positions_from_the_learned_potential_A": [[2.51, 1.45, 7.08], [6.64, 3.08, 7.43], [4.36, 1.4, 7.43], [4.05, 4.21, 7.43], [5.02, 2.9, 8.26], [7.53, 4.35, 8.77], [5.86, 4.21, 9.64], [5.74, 1.51, 9.64], [3.46, 2.97, 9.64], [2.51, 1.45, 10.6], [5.02, 2.9, 11.12], [1.69, 0.14, 12.07], [1.79, 2.81, 12.07], [4.05, 1.39, 12.07], [2.51, 4.35, 12.86], [2.51, 1.45, 13.48], [0.82, 1.31, 14.27], [3.23, 2.98, 14.27], [3.48, 0.06, 14.27], [5.02, 2.9, 15.22], [5.02, 0.0, 15.67], [4.2, 1.59, 16.62], [4.3, 4.26, 16.62], [6.56, 2.84, 16.62], [2.51, 1.45, 17.41], [5.02, 2.9, 18.03], [3.33, 2.76, 18.82], [3.23, 0.09, 18.82], [0.97, 1.51, 18.82], [0.0, 0.0, 19.75], [2.51, 1.45, 20.29], [6.69, 3.04, 21.25], [4.29, 1.37, 21.26], [4.08, 4.27, 21.25], [5.02, 2.88, 22.13], [2.51, 4.32, 22.6], [5.94, 4.09, 23.58], [5.69, 1.47, 23.42], [3.51, 3.02, 23.41], [2.55, 1.43, 23.84], [5.62, 1.05, 36.12], [4.37, 3.23, 36.12], [6.88, 3.23, 36.12], [3.11, 1.05, 36.12], [3.11, 2.5, 34.13], [4.37, 0.33, 34.13], [1.86, 0.33, 34.13], [5.62, 2.5, 34.13], [5.62, 3.95, 32.13], [1.86, 1.78, 32.13], [4.37, 1.78, 32.13], [3.11, 3.95, 32.13], [5.62, 1.05, 30.14], [4.37, 3.23, 30.14], [6.88, 3.23, 30.14], [3.11, 1.05, 30.14], [3.11, 2.5, 28.14], [4.37, 0.33, 28.14], [1.86, 0.33, 28.14], [5.62, 2.5, 28.14], [5.62, 3.95, 26.15], [1.86, 1.78, 26.15], [4.37, 1.78, 26.15], [3.11, 3.95, 26.15]], "relaxed_positions_A": [[2.51, 1.45, 7.08], [6.64, 3.08, 7.43], [4.36, 1.4, 7.43], [4.05, 4.21, 7.43], [5.02, 2.9, 8.26], [7.53, 4.35, 8.77], [5.86, 4.21, 9.64], [5.74, 1.51, 9.64], [3.46, 2.97, 9.64], [2.51, 1.45, 10.6], [5.02, 2.9, 11.12], [1.69, 0.14, 12.07], [1.79, 2.81, 12.07], [4.05, 1.39, 12.07], [2.51, 4.35, 12.86], [2.51, 1.45, 13.48], [0.82, 1.31, 14.27], [3.23, 2.98, 14.27], [3.48, 0.06, 14.27], [5.02, 2.9, 15.22], [5.02, 0.0, 15.67], [4.2, 1.59, 16.62], [4.3, 4.26, 16.62], [6.56, 2.84, 16.62], [2.51, 1.45, 17.41], [5.02, 2.9, 18.03], [3.33, 2.76, 18.82], [3.23, 0.09, 18.82], [0.97, 1.51, 18.82], [-0.01, 0.0, 19.79], [2.5, 1.46, 20.22], [6.69, 3.04, 21.22], [4.26, 1.39, 21.22], [4.07, 4.3, 21.21], [5.01, 2.89, 22.09], [2.53, 4.37, 22.55], [5.91, 4.16, 23.53], [5.68, 1.52, 23.38], [3.53, 3.08, 23.46], [2.53, 1.51, 23.8], [5.67, 1.01, 35.85], [4.42, 3.18, 35.85], [6.93, 3.18, 35.85], [3.16, 1.01, 35.85], [3.16, 2.45, 33.85], [4.42, 0.28, 33.85], [1.91, 0.28, 33.85], [5.67, 2.45, 33.85], [5.67, 3.9, 31.85], [1.91, 1.73, 31.85], [4.42, 1.73, 31.85], [3.16, 3.9, 31.85], [5.67, 1.0, 29.82], [4.42, 3.18, 29.87], [6.93, 3.18, 29.85], [3.17, 1.0, 29.84], [3.18, 2.45, 27.85], [4.41, 0.25, 27.79], [1.92, 0.24, 27.84], [5.66, 2.47, 27.84], [5.72, 3.92, 25.59], [1.91, 1.72, 25.99], [4.43, 1.73, 25.88], [3.21, 3.86, 25.84]], "largest_force_eV_per_A": 0.043}, "notes_on_the_results": {"warnings": ["The slab of NiTiO₃ carries a field, by which its levels are put 0.28 eV lower at the interface than in its middle. The values are less sure for that."]}, "run_times": ["structure search with the learned potential PET-MAD and D3 (64 atoms): 117 s on 16 vCPUs (AMD EPYC).", "r²SCAN+rVV10 potentials and edges of a bulk crystal in our DFT code (20 atoms): 50 s on 16 vCPUs (Intel Xeon).", "HSE06 band edges of a bulk crystal in our DFT code (20 atoms): 26 s on 60 vCPUs (Intel Xeon).", "r²SCAN+rVV10 relaxation of a slab in our DFT code, 3 runs (24 to 64 atoms): 84 to 1,883 s each on 16 vCPUs (AMD EPYC, Intel Xeon).", "r²SCAN+rVV10 single point of a slab in our DFT code, 3 runs (24 to 64 atoms): 76 to 721 s each on 16 vCPUs (AMD EPYC, Intel Xeon)."]}